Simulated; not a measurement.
{"formula": "InCr3S5", "space_group": "C2/m", "property": "magnetic ground state among collinear orders", "method": {"name": "r²SCAN", "program": "dft", "known_error": "On insulators without a U in our tests, it told rightly whether a magnet has a net moment or is an antiferromagnet in 124 of 135, missed measured ordered moments by 0.4 μB on average, and gave an order to 9 of 22 that really have none. Its competing phases and elements may have used one too. Put on one zero, their energies agreed within 0.13 meV per atom in nine of ten, but about one magnetic run in fifty ended in another state."}, "notes": ["The moments are spins alone, and a site's is that within a sphere whose radius is about 0.4 of its atom's shortest bond.", "A label such as Cr1 counts that element's sites, in the structure's order."], "caution": "Some of these results are doubtful; see the notes after them.", "structure": {"cell": {"a": 19.38, "b": 3.485, "c": 12.017, "beta": 121.88}, "sites": [["In", "4i", 0.2283, 0, 0.3116], ["Cr", "2a", 0, 0, 0], ["Cr", "2c", 0, 0, 0.5], ["Cr", "4i", 0.3362, 0, 0.1127], ["Cr", "4i", 0.4869, 0, 0.728], ["S", "4i", 0.0768, 0, 0.8939], ["S", "4i", 0.0899, 0, 0.4158], ["S", "4i", 0.2456, 0, 0.8821], ["S", "4i", 0.4195, 0, 0.8466], ["S", "4i", 0.4219, 0, 0.3503]], "relaxed_in": "r²SCAN", "starting_structure": "a guess, made by putting other elements into another crystal's structure, and relaxing or resizing it with learned potentials"}, "values": {"magnetic_order": "antiferromagnetic", "kind_of_order_is_decided_in_this_method": true, "net_moment_μB_per_formula_unit": 0.0, "site_moments_μB": {"Cr1": [2.76, -2.76], "Cr2": [2.68, -2.68], "Cr3": [2.69, -2.69], "Cr4": [2.69, -2.69, 2.64, -2.64], "S2": [0.1, -0.1, 0.04, -0.04], "S3": [0.08, -0.08], "S4": [0.05, -0.05], "S5": [0.03, -0.03]}, "list_of_orders": [{"order": "the ground state's order (spins opposed in all of the Cr3–Cr4 pairs at 3.01 Å, half of the Cr2–Cr4 pairs at 3.40 Å, half of the Cr2–Cr3 pairs at 4.40 Å and all of the Cr3–Cr4 pairs at 4.61 Å)", "energy_meV_per_magnetic_atom": -4.4}, {"order": "spins opposed in all of the Cr3–Cr4 pairs at 3.01 Å, all of the Cr2–Cr4 pairs at 3.40 Å, none of the Cr2–Cr3 pairs at 4.40 Å and all of the Cr3–Cr4 pairs at 4.61 Å", "energy_meV_per_magnetic_atom": -2.4}, {"order": "spins opposed in half of the Cr3–Cr4 pairs at 3.01 Å, half of the Cr2–Cr4 pairs at 3.40 Å, all of the Cr2–Cr3 pairs at 4.40 Å and half of the Cr3–Cr4 pairs at 4.61 Å", "energy_meV_per_magnetic_atom": -1.7}, {"order": "parallel spins", "energy_meV_per_magnetic_atom": 0}]}, "ground_state": {"method": "r²SCAN", "program": "dft", "energy_above_hull_meV_per_atom": 2}, "notes_on_the_results": {"notes": ["By their coarse meshes of k-points, the list's energies can be several meV off.", "Spins are opposed in all of the Cr3–Cr4 pairs at 2.91 Å and in half of the Cr2–Cr4 pairs at 3.37 Å.", "This is the lowest state found from 39 collinear starts. The list's distances and energies, per Cr, are from rougher runs with fewer k-points, on the structure relaxed from parallel spins. With the two compared states relaxed and with the full k-points, this state lies 14.1 meV per Cr below parallel spins. The list leaves out further states, from −1.7 up.", "In its magnetic order, a distortion shifts atoms by up to 0.04 Å, which is averaged out in the structure that is given.", "Without a U, the gap in r²SCAN of a compound with moments on an open d shell can be several times too narrow."]}}